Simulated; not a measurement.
{"formula": "Mn2MoSe4", "space_group": "P1", "property": "orbital make-up of the electronic states", "method": {"name": "r²SCAN, with Löwdin's projections of the states", "program": "our DFT code", "known_error": "In our tests on 61 crystals, our DFT code and VASP agreed within 0.05 eV on a centre and 1 point on a share nine times in ten, but another choice of orbitals often changes a share by 10 to 60% of itself, and typically moves a centre by 0.1 eV, or by 0.3 for an early metal's d and 0.7 for a metal's p."}, "notes": ["Our DFT code projects the states on free atoms' orbitals, made orthogonal by Löwdin's method, and our own script averages over energy, so counts and shares are approximate.", "A shell's centre is the mean energy of the middle 80% of its filled states, over all its element's atoms, and its marks are the means around their 10% and 90% points. Its count includes its share of the bonds, so a formally empty shell has one too.", "Energies are from the Fermi level, and states are counted down to −12 eV, or −17 for Mo 4d and Se 4p. A shell may have gaps between its marks, so its centre is a mean and needn't be a level. Weight in a distant band can pull a mark far out, and the centre too.", "Densities of states are of both spins, and are converged to about 5%, except beside narrow peaks and in dips. Those at the Fermi level are averaged over about 0.1 eV, so beside a steep edge they take in its tail.", "The rest of the states lies in shells that aren't named, such as most elements' outer s, or in no orbital, as between the atoms. Most metals' empty p shells aren't projected on, so their neighbours' counts and shares take in part of that weight.", "These states are calculated without spin–orbit coupling, which would split Se 4p.", "The remaining notes are on the crystal's structure and ground state.", "Without a U, r²SCAN can turn an insulating sulfide or selenide with moments into a metal, as r²SCAN did GaV₄S₈ in our tests, though most such metals had no gap in HSE06 either.", "r²SCAN can give a metal moments that are too large, or that the real one lacks, and can choose the wrong order."], "caution": "The crystal's structure or ground state is in some doubt; see the notes after the results.", "values": {"filled_shells": {"Mn 3d": {"electrons_per_atom": 5.5, "centre_eV": -3.21, "lower_mark_eV": -4.9, "upper_mark_eV": -1.3}, "Mo 4d": {"electrons_per_atom": 5.2, "centre_eV": -2.81, "lower_mark_eV": -6.6, "upper_mark_eV": -0.6}, "Se 4p": {"electrons_per_atom": 4.5, "centre_eV": -3.48, "lower_mark_eV": -5.6, "upper_mark_eV": -1.3}}, "states_at_the_fermi_level_per_eV_per_atom": 0.24, "mean_states_per_eV_per_atom_in_ranges_from_the_fermi_level": {"−1.5 to 0 eV": 0.51, "−0.3 to 0 eV": 0.3, "0 to 0.3 eV": 0.25, "0 to 1.5 eV": 0.48}, "shares_at_the_fermi_level_percent": {"Mn 3d": 36, "Se 4p": 31, "Mo 4d": 28, "the rest": 5}, "states_at_the_fermi_level_per_eV_per_atom_of_its_element": {"Mn 3d": 0.3, "Mo 4d": 0.48, "Se 4p": 0.13}}, "structure": {"cell": {"a": 6.675, "b": 6.766, "c": 6.888, "alpha": 93.01, "beta": 93.03, "gamma": 92.7}, "sites": [["Mn", "1a", 0, 0, 0], ["Mn", "1a", 0.0477, 0.4019, 0.234], ["Mn", "1a", 0.2521, 0.0463, 0.3801], ["Mn", "1a", 0.9003, 0.1909, 0.5758], ["Mo", "1a", 0.6892, 0.1479, 0.2057], ["Mo", "1a", 0.8738, 0.8307, 0.3326], ["Se", "1a", 0.0825, 0.8837, 0.6508], ["Se", "1a", 0.1906, 0.7424, 0.1581], ["Se", "1a", 0.2212, 0.3732, 0.5507], ["Se", "1a", 0.3186, 0.2178, 0.0705], ["Se", "1a", 0.5927, 0.9778, 0.5221], ["Se", "1a", 0.6797, 0.816, 0.0087], ["Se", "1a", 0.7355, 0.4733, 0.4137], ["Se", "1a", 0.84, 0.3189, 0.9257]], "relaxed_in": "r²SCAN", "starting_structure": "a guess, made by putting other elements into another crystal's structure, and relaxing or resizing it with learned potentials"}, "ground_state": {"method": "r²SCAN", "program": "our DFT code", "energy_above_hull_meV_per_atom": 239, "magnetic_order": "antiferromagnetic"}, "notes_on_the_results": {"notes": ["Within 1.5 eV of the Fermi level the density of states, per eV and atom and averaged over about 0.1 eV, is highest (0.86) at the upper end of that range. Within 1.5 eV of the Fermi level it is lowest (0.20) at +0.10 eV.", "The remaining notes are on the crystal's structure and ground state.", "Against the structure on which the magnetic orders were first compared, the lowest one's relaxation strains the crystal by up to 1.2% and shifts atoms by up to 0.07 Å."]}, "run_times": {"this_property": ["Our DFT code, r²SCAN single point with density of states (28 atoms, 90 k-points, 500-point k-mesh for the density of states, spin-polarised): 14 min on 16 vCPUs (AMD EPYC)."]}}